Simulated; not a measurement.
{"material": "amorphous Y₃₆Si₃₄Al₃₀ oxide", "family": "silicate, aluminate and oxynitride glasses", "design": {"Al": 30, "Mg": 0, "Sr": 0, "La": 0, "Y": 36, "Sc": 0, "Ta": 0, "Ti": 0, "nitrogen": 0}, "nominal_atomic_percent": {"Y": 13.48, "Si": 12.73, "Al": 11.24, "O": 62.55}, "method": "One small cell of this glass, which a learned potential quenched from the melt. r²SCAN in the DFT code relaxed the atoms without spin, in a cell whose volume the potential had set, and HSE06 was run on the result. A gap lies between a cell's highest filled and lowest empty levels at Γ, so tail and defect states count. The formation energy is from the elements' crystals and O₂ and N₂ molecules, with no correction. The quench is many orders of magnitude faster than any real melt's, and the glass has no hydrogen or pores, so a deposited film may be denser or lighter. This composition may crystallise or unmix when it is really melted.", "check_against_measurements": "None of these values has been checked against measurements.", "atoms_in_the_cell": {"Al": 9, "O": 50, "Si": 10, "Y": 11}, "shows_crystalline_order": false, "formation_energy_ev_per_atom": -3.329, "r2scan_gap_ev": 4.855, "hse06_gap_ev": 5.937, "relaxation": {"converged": true, "steps": 5, "energy_change_ev": -0.075, "largest_force_left_ev_per_angstrom": 0.056}, "structure_from_the_learned_potential": {"cubic_cell_side_angstrom": 10.17, "positions_angstrom": {"Al": [[0.271, 7.506, 8.867], [3.828, 9.932, 5.054], [7.031, 2.129, 9.933], [9.118, 6.562, 0.967], [10.098, 3.893, 3.139], [6.615, 0.725, 5.052], [4.758, 1.537, 2.978], [0.774, 4.539, 0.66], [3.324, 9.9, 1.157]], "O": [[0.44, 6.241, 10.083], [3.657, 1.414, 4.399], [4.995, 7.751, 9.001], [9.061, 2.659, 3.947], [1.891, 6.485, 3.483], [6.582, 5.554, 2.348], [2.483, 4.826, 1.084], [1.888, 8.069, 8.689], [4.833, 10.17, 2.036], [9.153, 5.306, 4.231], [5.104, 3.789, 7.205], [4.316, 6.933, 3.006], [7.097, 3.34, 1.033], [8.302, 0.217, 4.966], [2.101, 2.314, 7.908], [2.727, 8.232, 1.496], [9.899, 7.7, 4.818], [7.279, 6.537, 7.654], [7.527, 3.852, 6.136], [2.213, 0.916, 1.76], [9.624, 9.629, 8.1], [7.386, 7.304, 4.664], [3.466, 10.142, 6.757], [8.554, 7.453, 2.407], [7.856, 5.69, 0.025], [5.2, 4.675, 4.683], [6.279, 1.445, 6.651], [9.952, 0.536, 2.832], [3.323, 0.055, 9.622], [0.563, 4.156, 6.83], [0.17, 0.527, 0.193], [1.443, 3.923, 4.01], [7.75, 0.5, 9.874], [9.183, 8.246, 10.076], [4.822, 6.455, 6.734], [0.576, 1.122, 5.381], [9.754, 5.077, 1.852], [6.308, 1.895, 3.791], [5.535, 9.561, 4.664], [9.905, 6.769, 7.372], [7.468, 3.038, 8.47], [2.999, 4.783, 5.818], [2.819, 8.834, 4.188], [2.634, 4.737, 8.664], [0.254, 3.743, 9.317], [4.294, 2.99, 2.115], [5.382, 1.843, 9.459], [0.458, 2.831, 1.653], [5.185, 5.05, 0.101], [6.374, 8.781, 7.138]], "Si": [[6.559, 2.995, 7.094], [5.869, 7.301, 7.692], [2.852, 7.696, 3.072], [8.803, 6.91, 3.928], [0.657, 1.216, 1.632], [1.416, 3.777, 8.171], [6.641, 4.93, 0.844], [9.109, 9.846, 9.663], [9.539, 1.114, 4.322], [4.572, 4.957, 6.146]], "Y": [[8.467, 8.345, 6.455], [0.989, 5.892, 5.447], [1.76, 0.052, 8.121], [3.42, 4.763, 3.146], [2.158, 2.543, 5.569], [5.092, 10.153, 8.323], [7.127, 3.978, 3.894], [3.181, 6.644, 9.832], [6.142, 8.028, 3.039], [8.692, 4.91, 7.997], [3.904, 3.277, 10.138]]}}, "structure_relaxed_by_dft": {"cubic_cell_side_angstrom": 10.17, "positions_angstrom": {"Al": [[0.261, 7.515, 8.878], [3.817, 9.936, 5.047], [7.031, 2.125, 9.952], [9.137, 6.566, 0.974], [10.093, 3.89, 3.136], [6.6, 0.733, 5.052], [4.743, 1.537, 2.96], [0.777, 4.541, 0.67], [3.314, 9.895, 1.16]], "O": [[0.47, 6.262, 10.103], [3.658, 1.417, 4.397], [4.996, 7.753, 9.004], [9.048, 2.656, 3.926], [1.889, 6.489, 3.467], [6.576, 5.541, 2.342], [2.493, 4.828, 1.074], [1.875, 8.07, 8.656], [4.819, 10.144, 2.051], [9.176, 5.315, 4.234], [5.099, 3.783, 7.197], [4.307, 6.952, 2.972], [7.124, 3.332, 1.049], [8.29, 0.223, 4.957], [2.093, 2.342, 7.907], [2.704, 8.232, 1.48], [9.893, 7.694, 4.839], [7.28, 6.535, 7.667], [7.513, 3.855, 6.146], [2.221, 0.912, 1.779], [9.646, 9.606, 8.113], [7.39, 7.278, 4.677], [3.456, 10.152, 6.759], [8.557, 7.441, 2.42], [7.878, 5.684, 0.023], [5.215, 4.68, 4.68], [6.262, 1.442, 6.661], [9.948, 0.524, 2.822], [3.321, 0.041, 9.619], [0.552, 4.173, 6.831], [0.206, 0.521, 0.18], [1.441, 3.921, 4.013], [7.768, 0.499, 9.881], [9.183, 8.252, 10.09], [4.831, 6.447, 6.744], [0.571, 1.115, 5.357], [9.759, 5.074, 1.856], [6.285, 1.902, 3.792], [5.527, 9.559, 4.664], [9.885, 6.774, 7.384], [7.437, 3.048, 8.484], [3.01, 4.788, 5.807], [2.812, 8.85, 4.166], [2.619, 4.779, 8.647], [0.258, 3.771, 9.312], [4.296, 2.988, 2.099], [5.385, 1.806, 9.513], [0.476, 2.827, 1.659], [5.227, 5.02, 0.073], [6.369, 8.772, 7.137]], "Si": [[6.546, 2.991, 7.103], [5.867, 7.302, 7.697], [2.844, 7.711, 3.052], [8.806, 6.908, 3.938], [0.669, 1.211, 1.638], [1.414, 3.805, 8.164], [6.669, 4.914, 0.845], [9.131, 9.845, 9.668], [9.524, 1.114, 4.303], [4.581, 4.958, 6.143]], "Y": [[8.468, 8.322, 6.479], [1.006, 5.896, 5.437], [1.762, 0.058, 8.15], [3.438, 4.767, 3.139], [2.155, 2.529, 5.562], [5.096, 10.153, 8.324], [7.116, 3.972, 3.894], [3.146, 6.661, 9.817], [6.129, 8.029, 3.07], [8.682, 4.895, 7.975], [3.914, 3.297, 10.125]]}}, "run_times": ["a learned potential's quench at 7 K/ps in LAMMPS, 4 melts to a run, 4 runs (398 to 403 atoms): 4,131 to 4,655 s each on 4 vCPUs (AMD EPYC).", "a learned potential's quench of 6 small cells in LAMMPS (80 atoms): 230 s on 4 vCPUs (AMD EPYC).", "r²SCAN relaxation, 6 runs (80 to 83 atoms): 24 to 59 s each on 16 vCPUs (AMD EPYC, Intel Xeon).", "r²SCAN single point, 6 runs (80 to 83 atoms): 7 to 15 s each on 16 vCPUs (AMD EPYC, Intel Xeon).", "HSE06 single point, 6 runs (80 to 83 atoms): 12 to 36 s each on 16 vCPUs (AMD EPYC, Intel Xeon)."]}